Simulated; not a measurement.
{"formula": "La5RuSn3", "space_group": "P6_3/mcm", "property": "orbital make-up of the electronic states", "method": {"name": "r²SCAN, with Löwdin's projections of the states", "program": "our DFT code", "known_error": "In our tests on 61 crystals, our DFT code and VASP agreed within 0.05 eV on a centre and 1 point on a share nine times in ten, but another choice of orbitals often changes a share by 10 to 60% of itself, and typically moves a centre by 0.1 eV, or by 0.3 for an early metal's d and 0.7 for a metal's p."}, "notes": ["Our DFT code projects the states on free atoms' orbitals, made orthogonal by Löwdin's method, and our own script averages over energy, so counts and shares are approximate.", "A shell's centre is the mean energy of the middle 80% of its filled states, over all its element's atoms, and its marks are the means around their 10% and 90% points. Its count includes its share of the bonds, so a formally empty shell has one too.", "Energies are from the Fermi level, and states are counted down to −12 eV, or −17 for La 5d, Sn 5s and Sn 5p. A shell may have gaps between its marks, so its centre is a mean and needn't be a level. Weight in a distant band can pull a mark far out, and the centre too.", "Densities of states are of both spins, and are converged to about 5%, except beside narrow peaks and in dips. Those at the Fermi level are averaged over about 0.1 eV, so beside a steep edge they take in its tail.", "The rest of the states lies in shells that aren't named, such as most elements' outer s, or in no orbital, as between the atoms. Most metals' empty p shells aren't projected on, so their neighbours' counts and shares take in part of that weight.", "The d shell of La is wide enough to take in part of the neighbours' states, so its weight in the filled states and at the Fermi level can be too high.", "The f shell of La is empty in the free atom, so its count is mixed in from other states, and its weight in the filled states and at the Fermi level depends much on the projection.", "These states are calculated without spin–orbit coupling, which would split Sn 5p."], "values": {"filled_shells": {"La 5d": {"electrons_per_atom": 2.0, "centre_eV": -1.63, "lower_mark_eV": -4.9, "upper_mark_eV": -0.3}, "La 4f": {"electrons_per_atom": 0.2, "centre_eV": -1.12, "lower_mark_eV": -2.7, "upper_mark_eV": -0.2}, "Ru 4d": {"electrons_per_atom": 7.4, "centre_eV": -1.77, "lower_mark_eV": -2.5, "upper_mark_eV": -0.9}, "Sn 5s": {"electrons_per_atom": 1.4, "centre_eV": -6.75, "lower_mark_eV": -7.2, "upper_mark_eV": -5.4}, "Sn 5p": {"electrons_per_atom": 3.0, "centre_eV": -1.39, "lower_mark_eV": -2.6, "upper_mark_eV": -0.3}}, "states_at_the_fermi_level_per_eV_per_atom": 0.74, "mean_states_per_eV_per_atom_in_ranges_from_the_fermi_level": {"−1.5 to 0 eV": 0.98, "−0.3 to 0 eV": 0.93, "0 to 0.3 eV": 0.41, "0 to 1.5 eV": 0.85}, "shares_at_the_fermi_level_percent": {"La 5d": 45, "Sn 5p": 31, "Ru 4d": 10, "La 4f": 7, "the rest": 7}, "states_at_the_fermi_level_per_eV_per_atom_of_its_element": {"La 5d": 0.6, "La 4f": 0.092, "Ru 4d": 0.64, "Sn 5s": 0.009, "Sn 5p": 0.69}}, "structure": {"cell": {"a": 9.65, "c": 7.084}, "sites": [["La", "4d", "1/3", "2/3", 0], ["La", "6g", 0.2331, 0, 0.25], ["Ru", "2b", 0, 0, 0], ["Sn", "6g", 0.5912, 0, 0.25]], "relaxed_in": "r²SCAN", "starting_structure": "a guess, made by putting other elements into another crystal's structure, and relaxing or resizing it with learned potentials"}, "ground_state": {"method": "r²SCAN", "program": "our DFT code", "energy_above_hull_meV_per_atom": 67, "magnetic_order": "none"}, "notes_on_the_results": {"notes": ["Within 1.5 eV of the Fermi level the density of states, per eV and atom and averaged over about 0.1 eV, is highest (1.38) at the lower end of that range. Within 1.5 eV of the Fermi level it is lowest (0.32) at +0.20 eV."]}, "run_times": {"this_property": ["Our DFT code, r²SCAN single point with density of states (18 atoms, 5×5×5 k-mesh, 640-point k-mesh for the density of states): 2.3 min on 16 vCPUs (Intel Xeon)."]}}